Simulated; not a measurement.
{"series": "The size of Li on a site of In in crystals with a gap, at the charge -2", "what_changes": "the host", "about": "These values are gathered from the members' own records, and the series may have further members that aren't given here. A pair of members is compared in the methods that have both. The methods disagree on it if two put it in opposite orders, each by more than any stated margin, and it's otherwise too close to tell if one is within that margin. Signs are counted likewise. A percentage is null where the mean size is within the margin. Agreement between methods doesn't show that they're right.", "quantities": [{"quantity": "the relaxation volume with the Fermi level tied to the valence band's edge, in Å³", "methods_and_checks": ["Plane-wave PAW DFT, from supercells' stresses, with each method on its own lattice. Against measurements, and as a share of their mean size, HSE06 missed the volumes of 12 dopants in Si, Ge, GaAs and diamond by 20% on average, the pressure shifts of 16 levels in Si, Ge, GaAs and InP by 19%, and the traceless dipoles of 6 defects in Si and diamond by 26%, with every clear sign right. Most of those levels' shifts are largely the band's own. No other host was checked, and so no oxide or nitride."], "members": [{"member": "bixbyite In2O3", "HSE06": 0.8, "DD-r²SCAN": 0.5, "r²SCAN": -0.2}, {"member": "zinc-blende InP", "HSE06": -8.1, "DD-r²SCAN": -7.9, "r²SCAN": -8.4}], "agreement": {"margin": 0.7, "all methods": {"on_each_member's_sign": {"agree": 1, "disagree": 0, "too_close_to_tell": 1}, "on_each_pair's_order": {"agree": 1, "disagree": 0}}, "DD-r²SCAN against HSE06": {"on_each_member's_sign": {"agree": 1, "disagree": 0, "too_close_to_tell": 1}, "on_each_pair's_order": {"agree": 1, "disagree": 0}, "mean_difference": -0.05, "mean_absolute_difference_as_percent_of_the_mean_size": 5.6, "mean_absolute_difference_in_changes_between_members_as_percent_of_their_mean_size": 5.6}, "r²SCAN against HSE06": {"on_each_member's_sign": {"agree": 1, "disagree": 0, "too_close_to_tell": 1}, "on_each_pair's_order": {"agree": 1, "disagree": 0}, "mean_difference": -0.65, "mean_absolute_difference_as_percent_of_the_mean_size": 14.6, "mean_absolute_difference_in_changes_between_members_as_percent_of_their_mean_size": 7.9}}}]}